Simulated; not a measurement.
{"formula": "RaTeO3", "space_group": "P2_1/m", "property": "band gap", "method": {"name": "HSE06, without phonons or spin–orbit coupling, but for the values that name the coupling", "program": "dft", "known_error": "In our tests on crystals other than halides to which it gave 4 to 6 eV, HSE06 missed 14 measured band gaps by 0.4 eV on average, nearly always too narrow, and 28 edges of absorption by as much, either way."}, "notes": ["HSE06's band edges were sought on its k-mesh, at points where the ground state's bands lie at or near their edges, and where its own levels pointed to a narrower gap. So a place that symmetry doesn't fix is usually taken from those bands, and is only rough.", "The change that spin–orbit coupling makes to the gap is from HSE06 made self-consistent with it.", "Coordinates of k are in the reciprocal axes of the conventional cell.", "The remaining notes are on the crystal's structure and ground state.", "Nearly all the compounds of Ra from which the hull is built are copies of like elements' compounds, so a missing competing phase is likelier than usual."], "values": {"band_gap_eV": 4.07, "gap_type": "indirect", "valence_top_at": "near k = (0.5, 0.37, −0.5)", "conduction_bottom_at": "zone-boundary point k = (0.5, 0, 0)", "least_direct_gap_eV": 4.14, "least_direct_gap_at": "near k = (0.5, 0.13, −0.49)", "band_gap_with_spin_orbit_eV": 4.06, "least_direct_gap_with_spin_orbit_eV": 4.12}, "structure": {"cell": {"a": 4.775, "b": 6.031, "c": 7.269, "beta": 106.75}, "sites": [["Ra", "2e", 0.1591, 0.25, 0.3066], ["Te", "2e", 0.4318, 0.25, 0.8487], ["O", "2e", 0.8359, 0.25, 0.8854], ["O", "4f", 0.3243, 0.0154, 0.6749]], "relaxed_in": "r²SCAN", "starting_structure": "a guess, made by putting other elements into another crystal's structure, with its cell estimated from like compounds, by learned potentials and a fit to DFT's volumes"}, "ground_state": {"method": "r²SCAN", "program": "dft", "energy_above_hull_meV_per_atom": 0, "band_gap_eV": 3.31, "band_gap_with_spin_orbit_eV": 3.3, "magnetic_order": "none"}, "run_times": {"this_property": ["HSE06 single point with band energies, 2 runs (10 atoms, 24 k-points): 12 s (bands at 6 k-points) and 18 s (bands at 2 k-points) on 16 vCPUs (Intel Xeon).", "HSE06+SOC single point with band energies (10 atoms, 24 k-points, bands at 2 k-points): 7.1 min on 32 vCPUs (Intel Xeon).", "Together these used 3.9 vCPU-hours."]}}